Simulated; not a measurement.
{"material": "R3m MoS₂(0001) on I4/mmm Sr₃Ti₂O₇(001)", "family": "junctions of semiconductors and insulators", "design": {"substrate": "Sr3Ti2O7", "film": "MoS2 R3m", "fit": 1}, "method": "One abrupt interface between two stoichiometric slabs in vacuum, at 0 K, with the film strained to the substrate. Indices are on the axes of each space group's standard setting. Each crystal was relaxed beforehand in r²SCAN+rVV10 in VASP. The learned potential PET-MAD ranked its faces and endings, and with D3 chose the arrangement, and but for magnetic metals and some other magnets set the film's thinning and inner displacements and each slab's far face, which DFT holds as they are. r²SCAN+rVV10 in our DFT code (PAW, 480 eV, dipole correction) relaxed up to 6 Å on each side of the interface, and the same atoms of each slab alone, for up to three pairs of endings. The values are those of the pair with the highest work of separation less the cost of its two cuts, which is the potential's less what the bare slabs gain in DFT. Band edges are those of the unstrained bulk crystals in HSE06, plus any spin–orbit shift from r²SCAN in VASP, lined up by the atoms' potentials in each slab's middle, and followed to the interface along any field there.", "check_against_measurements": {"summary": "The valence offsets were compared with published measurements on 103 pairs, whatever face was measured, and the conduction offsets on 40, many of them derived from measured gaps. They were 0.91 and 0.93 eV off (root mean square). Half of the valence offsets were within 0.38 eV, but 19 missed by over 1 eV, and the worst by 3.9 eV. Sorted afterwards, those with a face that is said to be made neutral by a partly filled plane, or with a warning of a field, did no better than predicting no change, and those with a gap of over 6 eV were about 1.2 eV off. The work and the dipole are unchecked. About a fifth of the library was added after this comparison: most of its magnets, ordered alloys and semimetals, every crystal of over 24 atoms, and those with Pr, Nd or a noble gas.", "properties": {"valence offset": {"bar": "missed, with a mean error in a change of 0.92 eV, against a bar of 0.35 and 1.76 for predicting no change", "least_change_taken_as_resolved": "0.95 eV"}, "conduction offset": {"bar": "missed, with a mean error in a change of 0.70 eV, against a bar of 0.35 and 1.42 for predicting no change", "least_change_taken_as_resolved": "0.95 eV"}}}, "known_limit": "Our DFT code often warns that a k-mesh, which is shifted off Γ, lacks the crystal's symmetry. For 107 bulk crystals with that warning, the HSE06 gaps were within 0.1 eV of VASP's. Its effect on the slabs is untested.", "warnings": ["Nothing tests how far the two crystals would react in time, or whether this interface could be grown. Other faces, endings or oxygen contents can give very different values."], "substrate": {"formula": "Sr3Ti2O7", "space_group": "I4/mmm", "lattice_lengths_A": [3.896, 3.896, 20.329], "face": "(001)", "cells_in_the_ending": 1, "outer_planes_before_relaxing": "SrO, TiO₂ at 2.0 Å", "on_the_relaxed_bare_face": "each element's outermost atom lies at a depth of 0.0 Å for O, 0.2 Å for Sr and 1.9 Å for Ti", "hse06_gap_eV": 3.45, "r2scan_rvv10_gap_without_spin_orbit_coupling_eV": 2.35, "spin_orbit_coupling_included": true, "bare_ionisation_energy_eV": 4.76, "bare_electron_affinity_eV": 1.3}, "film": {"formula": "MoS2", "space_group": "R3m", "lattice_lengths_A": [3.178, 3.178, 18.608], "face": "(0001)", "cells_in_the_ending": 1, "outer_planes_before_relaxing": "S, Mo at 1.6 Å", "on_the_relaxed_bare_face": "each element's outermost atom lies at a depth of 0.0 Å for S and 1.5 Å for Mo", "note": "The lattice lengths are the unstrained crystal's, and the bare levels the strained film's.", "hse06_gap_eV": 1.41, "r2scan_rvv10_gap_without_spin_orbit_coupling_eV": 1.02, "spin_orbit_coupling_included": true, "bare_ionisation_energy_eV": 5.83, "bare_electron_affinity_eV": 4.42}, "fit": "5 cells of MoS₂(0001) on 3 of Sr₃Ti₂O₇(001), with [10-10] along [1-10], in 45.5 Å² and 132 atoms; the film is strained by +4.0% and +0.1% in the plane and −0.6% along its normal", "values": {"valence_offset_eV": -0.25, "conduction_offset_eV": -2.29, "work_of_separation_J_per_m2": 0.44, "shortest_distance_across_A": 3.21, "interface_dipole_eV": 0.83, "alignment": "staggered (type II), with the lower conduction edge in MoS₂ and the higher valence edge in Sr₃Ti₂O₇"}, "standard_errors": {}, "definitions": {"valence_offset_eV": "The film's valence edge less the substrate's.", "conduction_offset_eV": "The film's conduction edge less the substrate's.", "work_of_separation_J_per_m2": "The energy to part the interface into two relaxed slabs, with the film still strained.", "shortest_distance_across_A": "The shortest distance between an atom of the substrate and one of the film.", "interface_dipole_eV": "How far joining raises the film's levels against the substrate's, from where a common vacuum level puts them."}, "search": ["the learned potential PET-MAD, with D3's dispersion, relaxed 32 placings, and has a work of separation of 0.74 J/m² for this one", "Sr₃Ti₂O₇ ends, before relaxing and in one cell of its face, in SrO, TiO₂ at 2.0 Å", "MoS₂ ends, before relaxing and in one cell of its face, in S, Mo at 1.6 Å"], "other_endings": [], "bonding": "shortest distance across 3.21 Å (S–O, the film's atom first); contacts within 1.17 times their covalent radii and 0.7 Å of both atoms' shortest: S–Sr 8.8 per nm² at 3.35–3.49 Å", "structure": {"cell_A": [[3.896, 3.896, 0.0], [-7.792, 3.896, 0.0], [0.0, 0.0, 56.0]], "symbols": "O Sr Ti O O Sr O O O Ti Sr O O Sr Ti O O Sr O O O Ti Sr O O Sr Ti O O Sr O O O Ti Sr O O Sr Ti O O Sr O O O Ti Sr O O Sr Ti O O Sr O O O Ti Sr O O Sr Ti O O Sr O O O Ti Sr O S Mo S S Mo S S Mo S S Mo S S Mo S S Mo S S Mo S S Mo S S Mo S S Mo S S Mo S S Mo S S Mo S S Mo S S Mo S S Mo S S Mo S S Mo S S Mo S S Mo S", "substrate_atoms": 72, "positions_from_the_learned_potential_A": [[-3.9, 3.89, 6.84], [-1.94, 5.85, 7.04], [-3.89, 3.9, 8.75], [-0.0, 5.84, 8.78], [-5.85, 3.89, 8.78], [-1.94, 5.85, 10.77], [-3.9, 3.89, 10.75], [-3.9, 5.84, 12.69], [-1.95, 3.9, 12.69], [-3.9, 3.9, 12.72], [-1.95, 5.84, 14.49], [-3.9, 3.9, 14.68], [-1.95, 5.84, 16.97], [-3.9, 3.9, 17.15], [-1.95, 5.84, 18.92], [-5.84, 3.9, 18.95], [-0.0, 5.84, 18.95], [-3.89, 3.89, 20.91], [-1.95, 5.85, 20.87], [-1.95, 3.89, 22.86], [-3.89, 5.84, 22.85], [-1.95, 5.84, 22.92], [-3.9, 3.88, 24.68], [-1.92, 5.86, 24.77], [3.89, 3.89, 6.84], [-5.84, 5.85, 7.04], [-7.79, 3.9, 8.75], [-3.9, 5.84, 8.78], [1.95, 3.89, 8.78], [-5.84, 5.85, 10.77], [3.89, 3.89, 10.75], [0.0, 1.95, 12.69], [-5.84, 3.9, 12.69], [0.0, 0.0, 12.72], [1.95, 1.95, 14.49], [0.0, 0.0, 14.68], [1.95, 1.95, 16.97], [0.0, 0.0, 17.15], [1.95, 1.95, 18.92], [1.95, 3.9, 18.95], [-3.9, 5.84, 18.95], [-3.89, 7.79, 20.91], [-5.84, 5.84, 20.87], [-5.84, 3.9, 22.85], [-0.0, 1.95, 22.86], [-5.84, 5.84, 22.92], [3.89, 3.89, 24.68], [1.95, 1.96, 24.77], [-0.0, 3.89, 6.84], [-1.94, 1.95, 7.04], [0.01, 3.9, 8.75], [-0.0, 1.95, 8.78], [-1.95, 3.89, 8.78], [-1.94, 1.95, 10.77], [-0.0, 3.89, 10.75], [-3.9, 1.95, 12.69], [1.95, 3.9, 12.69], [-0.0, 3.9, 12.72], [-1.95, 1.95, 14.49], [0.0, 3.9, 14.68], [-1.95, 1.95, 16.97], [-0.0, 3.9, 17.15], [-1.95, 1.95, 18.92], [-1.95, 3.9, 18.95], [-0.0, 1.95, 18.95], [0.01, 3.9, 20.91], [-1.94, 1.95, 20.87], [1.95, 3.89, 22.83], [-0.0, 5.84, 22.83], [-1.95, 1.94, 22.91], [0.02, 3.91, 24.67], [-1.98, 1.92, 24.77], [-0.96, 2.83, 49.16], [0.34, 4.13, 47.63], [-0.96, 2.83, 46.09], [-0.41, 1.04, 43.06], [0.89, 2.34, 41.53], [-0.41, 1.03, 39.99], [0.89, 2.33, 36.9], [-0.92, 2.86, 35.36], [0.88, 2.33, 33.82], [-0.92, 2.87, 30.81], [0.39, 4.18, 29.28], [-0.91, 2.88, 27.75], [-3.3, 5.16, 49.16], [-1.99, 6.47, 47.63], [-3.3, 5.16, 46.09], [-2.75, 3.37, 43.06], [-1.44, 4.68, 41.53], [-2.75, 3.37, 39.99], [-1.45, 4.67, 36.9], [-3.26, 5.2, 35.36], [-1.45, 4.67, 33.82], [-3.26, 5.2, 30.81], [-1.95, 6.5, 29.27], [-3.27, 5.2, 27.74], [-4.08, 2.05, 49.16], [-2.77, 3.35, 47.63], [-4.08, 2.05, 46.09], [0.37, 4.15, 43.06], [-2.22, 1.56, 41.53], [0.37, 4.15, 39.99], [-2.23, 1.56, 36.9], [-4.04, 2.08, 35.36], [-2.23, 1.55, 33.82], [-4.04, 2.09, 30.81], [-2.73, 3.39, 29.28], [-4.04, 2.09, 27.74], [2.16, 3.6, 49.16], [-0.44, 1.02, 47.63], [2.15, 3.61, 46.09], [-5.09, 5.71, 43.06], [-3.78, 7.02, 41.53], [-5.09, 5.71, 39.99], [-3.79, 7.01, 36.9], [2.19, 3.64, 35.36], [-3.79, 7.01, 33.82], [2.2, 3.65, 30.81], [-0.39, 1.06, 29.27], [2.2, 3.65, 27.74], [-6.42, 4.38, 49.16], [-5.11, 5.69, 47.63], [-6.42, 4.38, 46.09], [-1.97, 6.49, 43.06], [-4.56, 3.9, 41.53], [-1.97, 6.49, 39.99], [-4.57, 3.89, 36.9], [-6.38, 4.42, 35.36], [-4.57, 3.89, 33.82], [-6.38, 4.42, 30.81], [-5.07, 5.73, 29.27], [-6.37, 4.42, 27.74]], "relaxed_positions_A": [[-3.9, 3.89, 6.84], [-1.94, 5.85, 7.04], [-3.89, 3.9, 8.75], [-0.0, 5.84, 8.78], [-5.85, 3.89, 8.78], [-1.94, 5.85, 10.77], [-3.9, 3.89, 10.75], [-3.9, 5.84, 12.69], [-1.95, 3.9, 12.69], [-3.9, 3.9, 12.72], [-1.95, 5.84, 14.49], [-3.9, 3.9, 14.68], [-1.95, 5.84, 16.97], [-3.9, 3.9, 17.15], [-1.95, 5.84, 18.92], [-5.84, 3.9, 18.95], [0.0, 5.84, 18.95], [-3.9, 3.89, 20.89], [-1.95, 5.84, 20.9], [-1.95, 3.9, 22.87], [-3.9, 5.84, 22.86], [-1.95, 5.84, 22.9], [-3.9, 3.88, 24.63], [-1.93, 5.86, 24.81], [3.89, 3.89, 6.84], [-5.84, 5.85, 7.04], [-7.79, 3.9, 8.75], [-3.9, 5.84, 8.78], [1.95, 3.89, 8.78], [-5.84, 5.85, 10.77], [3.89, 3.89, 10.75], [0.0, 1.95, 12.69], [-5.84, 3.9, 12.69], [0.0, 0.0, 12.72], [1.95, 1.95, 14.49], [0.0, 0.0, 14.68], [1.95, 1.95, 16.97], [0.0, 0.0, 17.15], [1.95, 1.95, 18.92], [1.95, 3.9, 18.95], [-3.9, 5.84, 18.95], [-3.9, 7.79, 20.89], [-5.85, 5.84, 20.9], [-5.85, 3.9, 22.86], [-0.0, 1.95, 22.87], [-5.84, 5.84, 22.9], [3.89, 3.89, 24.64], [1.95, 1.96, 24.81], [-0.0, 3.89, 6.84], [-1.94, 1.95, 7.04], [0.01, 3.9, 8.75], [-0.0, 1.95, 8.78], [-1.95, 3.89, 8.78], [-1.94, 1.95, 10.77], [-0.0, 3.89, 10.75], [-3.9, 1.95, 12.69], [1.95, 3.9, 12.69], [0.0, 3.9, 12.72], [-1.95, 1.95, 14.49], [0.0, 3.9, 14.68], [-1.95, 1.95, 16.97], [0.0, 3.9, 17.15], [-1.95, 1.95, 18.92], [-1.95, 3.9, 18.95], [0.0, 1.95, 18.95], [0.0, 3.9, 20.89], [-1.94, 1.95, 20.9], [1.95, 3.9, 22.85], [-0.0, 5.84, 22.85], [-1.95, 1.95, 22.9], [0.01, 3.91, 24.64], [-1.97, 1.92, 24.81], [-0.99, 2.8, 49.15], [0.32, 4.11, 47.61], [-0.99, 2.8, 46.08], [-0.44, 1.01, 43.05], [0.87, 2.32, 41.51], [-0.44, 1.01, 39.97], [0.86, 2.31, 36.88], [-0.95, 2.84, 35.35], [0.86, 2.31, 33.81], [-0.91, 2.87, 30.75], [0.4, 4.18, 29.22], [-0.91, 2.87, 27.69], [-3.32, 5.14, 49.15], [-2.02, 6.44, 47.61], [-3.32, 5.14, 46.08], [-2.77, 3.35, 43.05], [-1.47, 4.65, 41.51], [-2.78, 3.35, 39.97], [-1.48, 4.65, 36.88], [-3.29, 5.17, 35.35], [-1.48, 4.65, 33.81], [-3.25, 5.21, 30.76], [-1.95, 6.51, 29.22], [-3.26, 5.21, 27.69], [-4.1, 2.02, 49.15], [-2.8, 3.33, 47.61], [-4.1, 2.02, 46.08], [0.34, 4.13, 43.05], [-2.25, 1.54, 41.51], [0.34, 4.13, 39.97], [-2.25, 1.53, 36.88], [-4.07, 2.06, 35.35], [-2.26, 1.53, 33.81], [-4.03, 2.09, 30.76], [-2.72, 3.4, 29.22], [-4.03, 2.1, 27.68], [2.13, 3.58, 49.15], [-0.46, 0.99, 47.61], [2.13, 3.58, 46.08], [-5.11, 5.69, 43.05], [-3.81, 6.99, 41.51], [-5.11, 5.68, 39.97], [-3.81, 6.98, 36.88], [2.17, 3.62, 35.35], [-3.82, 6.98, 33.81], [2.2, 3.65, 30.76], [-0.38, 1.06, 29.22], [2.21, 3.65, 27.68], [-6.44, 4.36, 49.15], [-5.13, 5.67, 47.61], [-6.44, 4.36, 46.08], [-1.99, 6.46, 43.05], [-4.59, 3.88, 41.51], [-2.0, 6.46, 39.97], [-4.59, 3.87, 36.88], [-6.4, 4.39, 35.35], [-4.59, 3.87, 33.81], [-6.37, 4.43, 30.76], [-5.06, 5.73, 29.22], [-6.36, 4.42, 27.69]], "largest_force_eV_per_A": 0.042}, "run_times": ["structure search with the learned potential PET-MAD and D3 (132 atoms): 249 s on 16 vCPUs (AMD EPYC).", "r²SCAN+rVV10 potentials and edges of a bulk crystal in our DFT code, 2 runs (3 to 12 atoms): 9 s each on 16 vCPUs (AMD EPYC).", "HSE06 band edges of a bulk crystal in our DFT code, 2 runs (3 to 12 atoms): 14 to 17 s each on 16 vCPUs (AMD EPYC).", "r²SCAN+rVV10 relaxation of a slab in our DFT code, 3 runs (60 to 132 atoms): 71 to 702 s each on 16 vCPUs (AMD EPYC, Intel Xeon).", "r²SCAN+rVV10 single point of a slab in our DFT code, 3 runs (60 to 132 atoms): 43 to 320 s each on 16 vCPUs (AMD EPYC, Intel Xeon)."]}